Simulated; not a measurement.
{"series": "Diffusion of Mg in place of Si, with one Si vacancy, along grain boundaries of MoSi2 (C11b)", "what_changes": "the boundary", "about": "These values are gathered from the members' own records, and the series may have further members that aren't given here. A pair of members is compared in the methods that have both. The methods disagree on it if two put it in opposite orders, each by more than any stated margin, and it's otherwise too close to tell if one is within that margin. Signs are counted likewise. A percentage is null where the mean size is within the margin. Agreement between methods doesn't show that they're right.", "quantities": [{"quantity": "migration barrier in the easiest direction, in eV", "methods_and_checks": ["r²SCAN forms and saddles in the DFT code, from a learned potential's search, with the other methods as single points on those structures, scaled to their own lattices. They're at 0 K, with one defect in a small periodic cell. Each migration barrier counts from the lowest state in its own cell, so a boundary that binds the mover can have a higher one than the crystal and still carry more. A migration barrier leaves out the cost of forming the defect. Antisites weren't sought beside a guest, while one of the host's own defects stands for any small group that was found with that atom less or more. Too few measurements could be compared to pass or fail our migration barriers in conducting compounds. The mean error of r²SCAN was 1.56 eV for 3 loosely measured activation energies of guests in films of TiN (205% of their size, with all of ours too high). Such measurements disagree widely, and a film may have open gaps between its grains."], "members": [{"member": "(211) twin boundary", "r²SCAN": 2.05, "PBEsol": 2.06, "RPBE": 1.93}, {"member": "(112)[1-10] symmetric tilt boundary", "r²SCAN": 2.22, "PBEsol": 2.22, "RPBE": 2.06}, {"member": "(114)[1-10] symmetric tilt boundary", "r²SCAN": 2.56, "PBEsol": 2.6, "RPBE": 2.45}], "agreement": {"margin": 0.05, "all methods": {"on_each_member's_sign": {"agree": 3, "disagree": 0}, "on_each_pair's_order": {"agree": 3, "disagree": 0}}, "PBEsol against r²SCAN": {"on_each_member's_sign": {"agree": 3, "disagree": 0}, "on_each_pair's_order": {"agree": 3, "disagree": 0}, "mean_difference": 0.0167, "mean_absolute_difference_as_percent_of_the_mean_size": 0.7, "mean_absolute_difference_in_changes_between_members_as_percent_of_their_mean_size": 7.8}, "RPBE against r²SCAN": {"on_each_member's_sign": {"agree": 3, "disagree": 0}, "on_each_pair's_order": {"agree": 3, "disagree": 0}, "mean_difference": -0.13, "mean_absolute_difference_as_percent_of_the_mean_size": 5.7, "mean_absolute_difference_in_changes_between_members_as_percent_of_their_mean_size": 9.8}}}, {"quantity": "segregation energy of the lowest state, in eV (negative where it's bound)", "methods_and_checks": [{"for": ["(211) twin boundary", "(114)[1-10] symmetric tilt boundary"], "about": "r²SCAN forms and saddles in the DFT code, from a learned potential's search, with the other methods as single points on those structures, scaled to their own lattices. They're at 0 K, with one defect in a small periodic cell. Each migration barrier counts from the lowest state in its own cell, so a boundary that binds the mover can have a higher one than the crystal and still carry more. A migration barrier leaves out the cost of forming the defect. Antisites weren't sought beside a guest, while one of the host's own defects stands for any small group that was found with that atom less or more. Too few measurements could be compared to pass or fail our migration barriers in conducting compounds. The mean error of r²SCAN was 1.56 eV for 3 loosely measured activation energies of guests in films of TiN (205% of their size, with all of ours too high). Such measurements disagree widely, and a film may have open gaps between its grains. The perfect crystal's energy, from which a segregation energy counts, is corrected to a cell of 432 sites, by a method's own change there, or else by that of r²SCAN (or RPBE, for RPBE+D4). In MoSi2 and WSi2 a defect's energy can converge slowly with the cell's size. So a weak binding's sign may differ at a lower coverage. "}, {"for": ["(112)[1-10] symmetric tilt boundary"], "about": "r²SCAN forms and saddles in the DFT code, from a learned potential's search, with the other methods as single points on those structures, scaled to their own lattices. They're at 0 K, with one defect in a small periodic cell. Each migration barrier counts from the lowest state in its own cell, so a boundary that binds the mover can have a higher one than the crystal and still carry more. A migration barrier leaves out the cost of forming the defect. Antisites weren't sought beside a guest, while one of the host's own defects stands for any small group that was found with that atom less or more. Too few measurements could be compared to pass or fail our migration barriers in conducting compounds. The mean error of r²SCAN was 1.56 eV for 3 loosely measured activation energies of guests in films of TiN (205% of their size, with all of ours too high). Such measurements disagree widely, and a film may have open gaps between its grains. In MoSi2 and WSi2 a defect's energy can converge slowly with the cell's size. So a weak binding's sign may differ at a lower coverage. For Si sites at this twin the two cells' errors mostly cancel, so the perfect crystal's usual cell is kept. "}], "members": [{"member": "(211) twin boundary", "r²SCAN": -1.9, "PBEsol": -1.88, "RPBE": -1.67}, {"member": "(112)[1-10] symmetric tilt boundary", "r²SCAN": -2.33, "PBEsol": -2.44, "RPBE": -2.17}, {"member": "(114)[1-10] symmetric tilt boundary", "r²SCAN": -3.33, "PBEsol": -3.4, "RPBE": -3.11}], "agreement": {"margin": 0.05, "all methods": {"on_each_member's_sign": {"agree": 3, "disagree": 0}, "on_each_pair's_order": {"agree": 3, "disagree": 0}}, "PBEsol against r²SCAN": {"on_each_member's_sign": {"agree": 3, "disagree": 0}, "on_each_pair's_order": {"agree": 3, "disagree": 0}, "mean_difference": -0.0533, "mean_absolute_difference_as_percent_of_the_mean_size": 2.6, "mean_absolute_difference_in_changes_between_members_as_percent_of_their_mean_size": 9.1}, "RPBE against r²SCAN": {"on_each_member's_sign": {"agree": 3, "disagree": 0}, "on_each_pair's_order": {"agree": 3, "disagree": 0}, "mean_difference": 0.203, "mean_absolute_difference_as_percent_of_the_mean_size": 8.1, "mean_absolute_difference_in_changes_between_members_as_percent_of_their_mean_size": 4.9}}}, {"quantity": "migration barrier in the easiest direction less the perfect crystal's, in eV", "methods_and_checks": ["r²SCAN forms and saddles in the DFT code, from a learned potential's search, with the other methods as single points on those structures, scaled to their own lattices. They're at 0 K, with one defect in a small periodic cell. Each migration barrier counts from the lowest state in its own cell, so a boundary that binds the mover can have a higher one than the crystal and still carry more. A migration barrier leaves out the cost of forming the defect. Antisites weren't sought beside a guest, while one of the host's own defects stands for any small group that was found with that atom less or more. Too few measurements could be compared to pass or fail our migration barriers in conducting compounds. The mean error of r²SCAN was 1.56 eV for 3 loosely measured activation energies of guests in films of TiN (205% of their size, with all of ours too high). Such measurements disagree widely, and a film may have open gaps between its grains."], "members": [{"member": "(211) twin boundary", "r²SCAN": 1.19, "PBEsol": 1.23, "RPBE": 1.15}, {"member": "(112)[1-10] symmetric tilt boundary", "r²SCAN": 1.36}, {"member": "(114)[1-10] symmetric tilt boundary", "r²SCAN": 1.7, "PBEsol": 1.76, "RPBE": 1.67}]}, {"quantity": "activation energy of that mover's dilute flux in the easiest direction less the perfect crystal's, in eV (with the segregation energy counted)"}]}